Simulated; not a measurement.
{"formula": "Ca2Au6Sn3", "space_group": "P-62m", "property": "plasma frequency and Fermi velocity", "method": {"name": "r²SCAN", "program": "The DFT code and BoltzTraP2 26.3.1", "known_error": "In our tests on 28 metals, its plasma frequencies missed the measured ones by 13% in the median and were mostly too high, most of all in the magnets Fe and FeSn, at 1.7 and 2.6 times the measured."}, "notes": ["BoltzTraP2 interpolated the bands from 450 irreducible k-points. The sums over the Fermi surface are at 300 K, without spin–orbit coupling. The plasma frequency is Drude's, unscreened. All electrons are taken to have one mean free path λ, which isn't calculated. Correlations that make electrons heavier are left out."], "structure": {"cell": {"a": 8.019, "c": 4.625}, "sites": [["Ca", "2c", "1/3", "2/3", 0], ["Au", "3f", 0.2026, 0, 0], ["Au", "3g", 0.6976, 0, 0.5], ["Sn", "3g", 0.3699, 0, 0.5]], "relaxed_in": "r²SCAN", "starting_structure": "a guess, made by putting other elements into a known structure and scaling its cell"}, "values": {"plasma_frequency_eV": 3.72, "rms_fermi_velocity_1e5_m_per_s": 5.75, "resistivity_times_mean_free_path_1e-16_ohm_m2": 23.5, "lowest_plasma_frequency_eV": 2.94, "highest_plasma_frequency_eV": 4.93, "resistivity_times_mean_free_path_along_best_axis_1e-16_ohm_m2": 14.0, "resistivity_times_mean_free_path_along_worst_axis_1e-16_ohm_m2": 35.6}, "ground_state": {"method": "r²SCAN", "program": "dft", "energy_above_hull_meV_per_atom": 85, "magnetic_order": "none"}, "notes_on_the_results": {"notes": ["The plasma frequency is 2.94 eV in the ab plane and 4.93 along c, with a root mean square of 3.72. On their own k-mesh, these sums have 0.38 states per eV and atom at the Fermi level.", "The resistivity times λ is 35.6 × 10⁻¹⁶ Ω m² in the ab plane and 14.0 along c, with a harmonic mean of 23.5."]}, "run_times": {"this_property": ["r²SCAN single point with band energies (11 atoms, 225 k-points, bands at 42 k-points): 53 s on 4 vCPUs (Intel Xeon).", "r²SCAN single point with band energies, 6 runs (11 atoms, 225 k-points): from 12 s (bands at 80 k-points) to 33 s (bands at 320 k-points) on 16 vCPUs (AMD EPYC), summing to 2.2 min.", "BoltzTraP2, band interpolation and Boltzmann transport, 4 runs (11 atoms): from 7 s (7 bands, 42 irreducible k-points) to 9 s (6 bands, 80 irreducible k-points) on 4 vCPUs (AMD EPYC), summing to 30 s.", "Together these used 41 vCPU-minutes."]}}